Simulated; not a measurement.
{"material": "amorphous Si₁₈Ge₉S₇₃", "family": "chalcogenide glasses", "design": {"Ge": 9, "As": 0, "Sb": 0, "Si": 18, "Ga": 0, "chalcogens": {"S": 100}}, "nominal_atomic_percent": {"Si": 18, "Ge": 9, "S": 73.0}, "method": "One small cell of this glass, which a learned potential quenched from the melt. r²SCAN-D3 in the DFT code relaxed the atoms without spin, in a cell whose volume the potential had set, and HSE06 was run on the result. A gap lies between a cell's highest filled and lowest empty levels at Γ. The gap without tail states leaves about four orbitals per hundred atoms out of each band. The formation energy is from the elements' crystals, with no correction. The quench is many orders of magnitude faster than any real melt's, and the glass has no hydrogen or pores, so a deposited film may be denser or lighter. This composition may crystallise or unmix when it is really melted. In tests r²SCAN-D3 lowered the potential's resting cells by 20 to 75 meV/atom, so the potential's structures are approximate.", "check_against_measurements": "None of these values has been checked against measurements.", "atoms_in_the_cell": {"Ge": 7, "S": 57, "Si": 14}, "shows_crystalline_order": false, "formation_energy_ev_per_atom": -0.403, "r2scan_gap_ev": 2.632, "r2scan_gap_without_tail_states_ev": 2.933, "hse06_gap_ev": 3.341, "hse06_gap_without_tail_states_ev": 3.706, "relaxation": {"converged": true, "steps": 24, "energy_change_ev": -1.621, "largest_force_left_ev_per_angstrom": 0.05}, "structure_from_the_learned_potential": {"cubic_cell_side_angstrom": 13.505, "positions_angstrom": {"Ge": [[11.63, 10.783, 2.963], [4.757, 3.818, 7.587], [5.463, 10.26, 5.388], [9.601, 13.138, 2.402], [2.946, 3.476, 2.951], [13.346, 4.089, 11.115], [5.431, 12.152, 2.5]], "S": [[4.836, 11.13, 7.364], [7.862, 3.21, 7.707], [6.618, 8.33, 5.549], [3.918, 13.457, 3.532], [11.535, 12.794, 3.787], [0.291, 5.589, 5.159], [6.352, 13.148, 11.076], [1.434, 2.031, 7.806], [11.648, 0.603, 6.85], [9.983, 12.932, 7.137], [0.827, 5.087, 9.404], [13.293, 13.223, 9.833], [5.016, 3.793, 3.746], [1.302, 2.444, 11.29], [11.311, 13.015, 10.279], [4.985, 4.647, 0.404], [10.435, 3.152, 0.775], [3.079, 4.86, 6.568], [11.229, 2.442, 7.682], [5.218, 6.983, 4.932], [4.438, 10.417, 1.46], [1.58, 2.483, 4.428], [4.124, 11.279, 13.098], [7.837, 5.362, 2.387], [2.038, 5.264, 1.962], [8.348, 2.523, 5.814], [2.66, 0.308, 1.945], [6.703, 4.877, 7.39], [4.146, 3.552, 9.73], [7.277, 10.166, 12.442], [0.379, 9.15, 4.5], [13.082, 5.247, 12.98], [1.881, 9.174, 7.854], [9.695, 6.168, 12.916], [1.155, 8.198, 2.823], [0.709, 11.431, 10.273], [11.984, 5.929, 2.531], [4.557, 1.907, 6.447], [4.998, 7.212, 2.877], [9.564, 10.637, 1.918], [11.577, 2.873, 4.218], [1.422, 12.183, 6.832], [10.69, 13.336, 0.299], [10.347, 5.415, 5.79], [3.355, 10.016, 4.677], [10.622, 10.234, 12.004], [3.214, 2.115, 1.168], [8.935, 10.521, 9.219], [11.208, 3.543, 10.864], [8.491, 2.946, 0.031], [11.846, 9.095, 4.391], [8.436, 13.208, 11.202], [6.616, 13.256, 0.946], [12.791, 10.641, 1.068], [6.805, 11.538, 4.142], [6.363, 5.731, 12.78], [12.048, 10.203, 7.923]], "Si": [[11.902, 4.955, 4.408], [8.787, 11.082, 11.268], [6.136, 11.946, 12.814], [10.35, 3.279, 5.899], [2.879, 10.629, 6.657], [2.027, 3.283, 9.464], [10.904, 11.263, 0.3], [10.688, 11.66, 8.718], [0.517, 6.178, 3.14], [2.632, 2.81, 6.221], [8.108, 5.046, 0.284], [0.587, 10.812, 8.241], [11.075, 4.538, 12.766], [5.699, 5.233, 2.342]]}}, "structure_relaxed_by_dft": {"cubic_cell_side_angstrom": 13.505, "positions_angstrom": {"Ge": [[12.146, 10.844, 3.153], [4.238, 4.043, 7.956], [5.812, 9.913, 4.971], [11.014, 0.132, 2.236], [2.39, 2.968, 3.022], [12.632, 4.924, 10.901], [5.873, 12.077, 2.255]], "S": [[5.484, 10.463, 7.11], [7.301, 3.1, 8.037], [6.797, 7.923, 4.592], [4.398, 13.3, 3.415], [12.531, 12.809, 3.95], [13.103, 4.908, 5.406], [7.449, 13.281, 11.0], [0.817, 2.4, 7.945], [11.305, 0.807, 6.579], [9.993, 12.852, 7.224], [0.338, 5.698, 9.228], [0.645, 13.123, 9.664], [4.517, 3.357, 3.607], [0.28, 3.04, 11.211], [12.122, 13.168, 10.049], [4.549, 4.299, 0.26], [10.124, 3.454, 0.263], [2.726, 4.949, 6.552], [10.771, 2.535, 7.589], [5.181, 6.685, 4.7], [4.964, 10.486, 0.942], [1.439, 1.935, 4.742], [4.83, 11.559, 12.672], [7.266, 4.954, 2.342], [1.18, 4.607, 2.084], [7.58, 2.537, 6.052], [2.641, 13.231, 2.371], [6.306, 4.888, 8.025], [3.37, 4.004, 10.009], [8.069, 10.261, 12.507], [13.478, 8.591, 5.098], [12.412, 6.033, 12.831], [2.272, 9.004, 7.685], [8.954, 6.629, 13.218], [1.055, 7.607, 3.625], [1.445, 11.283, 10.219], [11.549, 5.967, 2.762], [4.178, 2.02, 7.039], [4.287, 6.743, 2.82], [10.294, 11.242, 1.836], [10.42, 2.926, 4.089], [2.285, 12.135, 6.848], [12.28, 13.4, 0.202], [9.709, 5.462, 5.991], [3.649, 9.868, 4.44], [11.523, 10.27, 12.134], [2.434, 1.483, 1.322], [9.703, 10.506, 9.395], [10.448, 4.724, 10.528], [8.225, 3.24, 12.927], [11.611, 9.097, 4.398], [9.457, 13.281, 11.617], [7.248, 13.225, 0.937], [13.463, 10.265, 1.429], [7.179, 11.307, 3.889], [5.727, 5.732, 12.794], [12.666, 10.572, 7.593]], "Si": [[11.154, 4.876, 4.528], [9.699, 11.128, 11.431], [6.911, 12.062, 12.669], [9.559, 3.316, 5.997], [3.433, 10.37, 6.513], [1.304, 3.784, 9.498], [11.951, 11.359, 0.391], [11.245, 11.814, 8.614], [0.052, 5.732, 3.517], [2.284, 2.844, 6.462], [7.539, 5.114, 0.224], [1.217, 10.82, 8.157], [10.448, 5.234, 12.605], [5.132, 4.862, 2.243]]}}, "run_times": ["a learned potential's quench at 0.5 K/ps in LAMMPS, 4 melts to a run, 4 runs (400 atoms): 3,955 to 4,155 s each on 4 vCPUs (AMD EPYC, Intel Xeon).", "a learned potential's quench of 6 small cells in LAMMPS (78 atoms): 178 s on 4 vCPUs (AMD EPYC).", "r²SCAN-D3 relaxation, 6 runs (78 to 81 atoms): 61 to 177 s each on 16 vCPUs (AMD EPYC, Intel Xeon).", "r²SCAN-D3 single point, 6 runs (78 to 81 atoms): 6 to 22 s each on 16 vCPUs (AMD EPYC, Intel Xeon).", "HSE06 single point, 6 runs (78 to 81 atoms): 16 to 34 s each on 16 vCPUs (AMD EPYC, Intel Xeon)."]}